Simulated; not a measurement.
{"formula": "Ba3Sn2Sb4", "space_group": "C2/c", "property": "effective masses", "method": {"name": "r²SCAN+rVV10 without spin–orbit coupling or phonons, as the bare bands' conductivity masses, averaged over each edge's carriers at 300 K", "program": "The DFT code and BoltzTraP2 26.3.1", "known_error": "In our tests against HSE06 with spin–orbit coupling, r²SCAN's mean masses were 8% off for the electrons of 12 semiconductors and 13% off for the holes of nine, which were mostly too light."}, "notes": ["A carrier's mass is the harmonic mean over directions.", "The distance to the next band is the least at one k-point, among the states within 0.1 eV of the edge.", "Spin–orbit coupling on its heavy atoms can change the masses markedly.", "Coordinates of k are in the reciprocal axes of the conventional cell."], "caution": "The crystal's structure or ground state is in some doubt; see the notes after the results.", "values": {"electron_mass_mₑ": 0.5, "electron_masses_by_direction_mₑ": {"along b": 0.34, "at 14° from c": 0.44, "at 14° from the normal to the bc plane": 1.3}, "electron_density_of_states_mass_mₑ": 0.96, "effective_density_of_conduction_states_at_300_K_per_cm3": 2.3e+19, "conduction_bottom_at": "near k = (0.18, 0, 0.29)", "distance_to_the_next_conduction_band_eV": 0.22, "hole_mass_mₑ": 0.35, "hole_masses_by_direction_mₑ": {"at 12° from c": 0.15, "at 12° from the normal to the bc plane": 0.91, "along b": 1.1}, "hole_density_of_states_mass_mₑ": 0.47, "effective_density_of_valence_states_at_300_K_per_cm3": 8.2e+18, "valence_top_at": "Γ", "distance_to_the_next_valence_band_eV": 0.3}, "structure": {"cell": {"a": 10.497, "b": 19.162, "c": 8.295, "beta": 122.04}, "sites": [["Ba", "4e", 0, 0.0656, 0.25], ["Ba", "4e", 0, 0.3169, 0.25], ["Ba", "4e", 0, 0.5626, 0.25], ["Sn", "8f", 0.1581, 0.1754, 0.8454], ["Sb", "8f", 0.2458, 0.4428, 0.2522], ["Sb", "8f", 0.2459, 0.3053, 0.7615]], "relaxed_in": "r²SCAN+rVV10", "starting_structure": "a guess, made by putting other elements into another crystal's structure, and relaxing or resizing it with learned potentials"}, "ground_state": {"method": "r²SCAN+rVV10", "program": "dft", "energy_above_hull_meV_per_atom": 5, "magnetic_order": "none"}, "notes_on_the_results": {"notes": ["The remaining notes are on the crystal's structure and ground state.", "Learned potentials relaxed some other structures of this formula and put them higher, and DFT didn't calculate them, so one may still be lower.", "In r²SCAN+rVV10, a gap as narrow as this crystal's is often half the real one, or less."]}, "run_times": {"this_property": ["r²SCAN+rVV10 single point with band energies, 7 runs (18 atoms, 36 k-points): from 6 s (bands at 1 k-point) to 2.3 min (bands at 320 k-points) on 16 vCPUs, summing to 5.2 min.", "BoltzTraP2, band interpolation and Boltzmann transport (18 atoms, 5 bands, 687 irreducible k-points): 13 s on 4 vCPUs (Intel Xeon).", "Together these used 83 vCPU-minutes."]}}